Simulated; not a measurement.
{"material": "Fd-3m Ca₂Nb₂O₇(110) on P2₁/m HfSe₃(001)", "family": "junctions of semiconductors and insulators", "design": {"substrate": "HfSe3", "film": "Ca2Nb2O7", "fit": 1}, "method": "One abrupt interface between two stoichiometric slabs in vacuum, at 0 K, with the film strained to the substrate. Indices are on the axes of each space group's standard setting. Each crystal was relaxed beforehand in r²SCAN+rVV10 in VASP. The learned potential PET-MAD ranked its faces and endings, and with D3 chose the arrangement, and but for magnetic metals and some other magnets set the film's thinning and inner displacements and each slab's far face, which DFT holds as they are. r²SCAN+rVV10 in our DFT code (PAW, 480 eV, dipole correction) relaxed up to 6 Å on each side of the interface, and the same atoms of each slab alone, for up to three pairs of endings. The values are those of the pair with the highest work of separation less the cost of its two cuts, which is the potential's less what the bare slabs gain in DFT. Band edges are those of the unstrained bulk crystals in HSE06, plus any spin–orbit shift from r²SCAN in VASP, lined up by the atoms' potentials in each slab's middle, and followed to the interface along any field there.", "check_against_measurements": {"summary": "The valence offsets were compared with published measurements on 103 pairs, whatever face was measured, and the conduction offsets on 40, many of them derived from measured gaps. They were 0.91 and 0.93 eV off (root mean square). Half of the valence offsets were within 0.38 eV, but 19 missed by over 1 eV, and the worst by 3.9 eV. Sorted afterwards, those with a face that is said to be made neutral by a partly filled plane, or with a warning of a field, did no better than predicting no change, and those with a gap of over 6 eV were about 1.2 eV off. The work and the dipole are unchecked. About a fifth of the library was added after this comparison: most of its magnets, ordered alloys and semimetals, every crystal of over 24 atoms, and those with Pr, Nd or a noble gas.", "properties": {"valence offset": {"bar": "missed, with a mean error in a change of 0.92 eV, against a bar of 0.35 and 1.76 for predicting no change", "least_change_taken_as_resolved": "0.95 eV"}, "conduction offset": {"bar": "missed, with a mean error in a change of 0.70 eV, against a bar of 0.35 and 1.42 for predicting no change", "least_change_taken_as_resolved": "0.95 eV"}}}, "known_limit": "Our DFT code often warns that a k-mesh, which is shifted off Γ, lacks the crystal's symmetry. For 107 bulk crystals with that warning, the HSE06 gaps were within 0.1 eV of VASP's. Its effect on the slabs is untested.", "warnings": ["Nothing tests how far the two crystals would react in time, or whether this interface could be grown. Other faces, endings or oxygen contents can give very different values."], "caution": "Some of these results are doubtful; see the notes after them.", "substrate": {"formula": "HfSe3", "space_group": "P2_1/m", "lattice_lengths_A": [5.377, 3.723, 9.495], "face": "(001)", "cells_in_the_ending": 1, "outer_planes_before_relaxing": "Se₂, Hf at 1.6 Å, Se at 2.6 Å", "on_the_relaxed_bare_face": "each element's outermost atom lies at a depth of 0.0 Å for Se and 1.6 Å for Hf", "hse06_gap_eV": 0.83, "r2scan_rvv10_gap_without_spin_orbit_coupling_eV": 0.45, "spin_orbit_coupling_included": true, "bare_ionisation_energy_eV": 5.65, "bare_electron_affinity_eV": 4.82}, "film": {"formula": "Ca2Nb2O7", "space_group": "Fd-3m", "lattice_lengths_A": [10.415, 10.415, 10.415], "face": "(110)", "cells_in_the_ending": 1, "outer_planes_before_relaxing": "O₂, CaNb at 0.4 Å, O₂ at 0.8 Å, Ca₂Nb₂O₆ at 2.3 Å (the cut goes through a plane of O₄, and leaves it partly filled, with O₂)", "on_the_relaxed_bare_face": "each element's outermost atom lies at a depth of 0.0 Å for O, 0.6 Å for Nb and 0.6 Å for Ca", "note": "The lattice lengths are the unstrained crystal's, and the bare levels the strained film's.", "hse06_gap_eV": 2.93, "r2scan_rvv10_gap_without_spin_orbit_coupling_eV": 2.0, "spin_orbit_coupling_included": true, "bare_ionisation_energy_eV": 6.24, "bare_electron_affinity_eV": 3.31}, "fit": "1 cell of Ca₂Nb₂O₇(110) on 4 of HfSe₃(001), with [1-10] along [010], in 80.1 Å² and 206 atoms; the film is strained by +3.2% and +1.1% in the plane and −1.2% along its normal", "values": {"valence_offset_eV": -0.22, "conduction_offset_eV": 1.88, "work_of_separation_J_per_m2": 0.28, "shortest_distance_across_A": 2.95, "interface_dipole_eV": 0.37, "alignment": "straddling (type I), with the lower conduction edge in HfSe₃ and the higher valence edge in HfSe₃"}, "standard_errors": {}, "definitions": {"valence_offset_eV": "The film's valence edge less the substrate's.", "conduction_offset_eV": "The film's conduction edge less the substrate's.", "work_of_separation_J_per_m2": "The energy to part the interface into two relaxed slabs, with the film still strained.", "shortest_distance_across_A": "The shortest distance between an atom of the substrate and one of the film.", "interface_dipole_eV": "How far joining raises the film's levels against the substrate's, from where a common vacuum level puts them."}, "search": ["the learned potential PET-MAD, with D3's dispersion, relaxed 32 placings, and has a work of separation of 0.32 J/m² for this one", "HfSe₃ ends, before relaxing and in one cell of its face, in Se₂, Hf at 1.6 Å, Se at 2.6 Å", "Ca₂Nb₂O₇ ends, before relaxing and in one cell of its face, in O₂, CaNb at 0.4 Å, O₂ at 0.8 Å, Ca₂Nb₂O₆ at 2.3 Å (the cut goes through a plane of O₄, and leaves it partly filled, with O₂)"], "other_endings": [], "bonding": "shortest distance across 2.95 Å (Nb–Se, the film's atom first); contacts within 1.17 times their covalent radii and 0.7 Å of both atoms' shortest: Nb–Se 1.2 per nm² at 2.95 Å, Ca–Se 1.2 per nm² at 3.12 Å", "structure": {"cell_A": [[7.446, 0.0, 0.0], [0.0, 10.753, 0.0], [0.0, 0.0, 60.48]], "symbols": "Se Se Hf Se Se Hf Se Se Se Se Hf Se Se Hf Se Se Se Se Hf Se Se Hf Se Se Se Se Hf Se Se Hf Se Se Se Se Hf Se Se Hf Se Se Se Se Hf Se Se Hf Se Se Se Se Hf Se Se Hf Se Se Se Se Hf Se Se Hf Se Se Se Se Hf Se Se Hf Se Se Se Se Hf Se Se Hf Se Se Se Se Hf Se Se Hf Se Se Se Se Hf Se Se Hf Se Se O O Ca Nb O O Ca Ca Nb Nb O O O O O O O O O O Ca Ca Nb Nb O O O O Ca Ca Nb Nb O O O O O O O O O O Ca Ca Nb Nb O O O O Ca Ca Nb Nb O O O O O O O O O O Ca Ca Nb Nb O O O O Ca Ca Nb Nb O O O O O O O O O O Ca Ca Nb Nb O O O O Ca Ca Nb Nb O O O O O O O O Ca Nb O O", "substrate_atoms": 96, "positions_from_the_learned_potential_A": [[0.93, 5.16, 6.98], [0.92, 2.14, 7.0], [2.79, 0.96, 8.6], [2.79, 3.65, 9.59], [0.93, 0.96, 10.57], [0.93, 3.65, 11.56], [2.79, 2.45, 13.16], [2.79, 4.82, 13.19], [0.93, 1.01, 16.4], [0.93, 3.38, 16.43], [2.79, 2.18, 18.03], [2.79, 4.88, 19.01], [0.93, 2.18, 20.0], [0.93, 4.88, 20.97], [2.79, 3.68, 22.57], [2.79, 0.67, 22.6], [0.93, 2.24, 25.81], [0.93, 4.61, 25.85], [2.79, 3.42, 27.44], [2.79, 0.73, 28.43], [0.93, 3.42, 29.42], [0.94, 0.74, 30.41], [2.79, 4.93, 32.01], [2.79, 1.9, 32.04], [0.93, 10.54, 6.98], [0.92, 7.52, 7.0], [2.79, 6.34, 8.6], [2.79, 9.03, 9.59], [0.93, 6.33, 10.57], [0.93, 9.02, 11.56], [2.79, 7.83, 13.16], [2.79, 10.19, 13.19], [0.93, 6.39, 16.4], [0.93, 8.75, 16.43], [2.79, 7.56, 18.03], [2.79, 10.25, 19.01], [0.93, 7.56, 20.0], [0.93, 10.25, 20.97], [2.79, 9.06, 22.57], [2.79, 6.05, 22.6], [0.93, 7.62, 25.81], [0.93, 9.99, 25.85], [2.79, 8.79, 27.44], [2.79, 6.1, 28.42], [0.93, 8.79, 29.41], [0.94, 6.09, 30.38], [2.8, 10.3, 32.0], [2.79, 7.29, 32.0], [4.66, 5.16, 6.98], [4.65, 2.14, 7.0], [6.51, 0.96, 8.6], [6.52, 3.65, 9.59], [4.65, 0.96, 10.57], [4.65, 3.65, 11.56], [6.52, 2.45, 13.16], [6.52, 4.82, 13.19], [4.65, 1.01, 16.4], [4.65, 3.38, 16.43], [6.52, 2.18, 18.03], [6.52, 4.88, 19.01], [4.65, 2.18, 20.0], [4.65, 4.88, 20.97], [6.52, 3.68, 22.57], [6.52, 0.67, 22.6], [4.65, 2.24, 25.81], [4.65, 4.61, 25.85], [6.52, 3.42, 27.44], [6.52, 0.74, 28.43], [4.66, 3.42, 29.42], [4.65, 0.74, 30.41], [6.52, 4.91, 31.96], [6.52, 1.84, 32.09], [4.66, 10.54, 6.98], [4.65, 7.52, 7.0], [6.51, 6.34, 8.6], [6.52, 9.03, 9.59], [4.65, 6.33, 10.57], [4.65, 9.02, 11.56], [6.52, 7.83, 13.16], [6.52, 10.19, 13.19], [4.65, 6.39, 16.4], [4.65, 8.75, 16.43], [6.52, 7.56, 18.03], [6.52, 10.25, 19.01], [4.65, 7.56, 20.0], [4.65, 10.25, 20.97], [6.52, 9.06, 22.57], [6.52, 6.05, 22.6], [4.65, 7.62, 25.81], [4.65, 9.99, 25.85], [6.52, 8.79, 27.44], [6.52, 6.11, 28.43], [4.65, 8.79, 29.41], [4.65, 6.09, 30.38], [6.52, 10.25, 31.88], [6.52, 7.26, 32.05], [5.04, 8.88, 53.47], [0.59, 8.87, 53.5], [2.82, 7.93, 52.83], [6.55, 8.01, 52.93], [0.48, 6.37, 52.6], [5.17, 6.37, 52.61], [1.0, 10.72, 51.1], [4.63, 10.72, 51.12], [0.87, 5.45, 51.02], [4.77, 5.46, 51.03], [2.82, 9.23, 51.14], [6.54, 0.97, 50.9], [6.54, 4.6, 51.03], [2.82, 5.83, 51.32], [6.56, 8.62, 51.13], [2.82, 1.61, 51.14], [0.58, 6.69, 49.67], [1.41, 3.86, 49.97], [4.24, 3.86, 49.98], [5.06, 6.69, 49.67], [6.54, 2.62, 49.44], [2.82, 8.13, 49.2], [6.54, 8.16, 49.24], [2.82, 2.54, 49.58], [5.09, 9.32, 48.93], [4.24, 1.24, 48.9], [1.4, 1.24, 48.91], [0.55, 9.33, 48.93], [4.68, 5.36, 47.51], [0.96, 5.36, 47.51], [4.68, 10.73, 47.51], [0.96, 10.74, 47.51], [6.55, 4.03, 47.51], [2.82, 6.69, 47.51], [2.82, 10.02, 47.51], [6.54, 0.69, 47.52], [2.82, 3.4, 47.51], [6.54, 7.32, 47.51], [4.24, 1.33, 46.12], [5.13, 9.39, 46.12], [0.51, 9.39, 46.12], [1.41, 1.33, 46.12], [2.82, 8.05, 45.69], [6.55, 2.67, 45.69], [2.82, 2.67, 45.69], [6.54, 8.04, 45.7], [1.41, 4.01, 45.27], [0.51, 6.7, 45.27], [5.13, 6.7, 45.27], [4.24, 4.01, 45.27], [0.96, 10.73, 43.87], [4.69, 10.73, 43.88], [0.96, 5.36, 43.87], [4.68, 5.36, 43.87], [2.82, 9.4, 43.87], [6.55, 1.31, 43.87], [6.54, 4.65, 43.87], [2.82, 6.07, 43.88], [6.55, 8.78, 43.88], [2.82, 1.94, 43.87], [0.51, 6.7, 42.48], [1.41, 4.01, 42.48], [4.24, 4.01, 42.48], [5.13, 6.7, 42.48], [6.54, 2.67, 42.06], [2.82, 8.04, 42.06], [6.55, 8.05, 42.05], [2.82, 2.67, 42.06], [5.13, 9.39, 41.63], [4.24, 1.32, 41.63], [1.41, 1.33, 41.63], [0.51, 9.39, 41.63], [4.65, 5.22, 40.32], [1.01, 5.21, 40.31], [4.76, 0.08, 40.27], [1.09, 0.02, 40.27], [6.55, 3.94, 40.19], [2.82, 6.59, 40.32], [2.83, 9.95, 40.28], [6.56, 0.64, 40.27], [2.82, 3.28, 40.22], [6.54, 7.21, 40.26], [4.24, 1.23, 38.84], [5.09, 9.32, 38.87], [0.54, 9.32, 38.88], [1.39, 1.22, 38.83], [2.83, 8.08, 38.64], [6.55, 2.61, 38.23], [2.82, 2.49, 38.08], [6.54, 8.16, 38.6], [1.41, 3.81, 37.73], [0.62, 6.64, 38.14], [5.02, 6.64, 38.13], [4.23, 3.8, 37.72], [0.97, 10.58, 36.62], [4.65, 10.58, 36.62], [0.87, 5.47, 36.75], [4.77, 5.47, 36.74], [2.81, 9.16, 36.71], [6.54, 0.9, 36.82], [6.55, 4.61, 36.68], [2.82, 5.79, 36.44], [6.55, 8.51, 36.71], [2.81, 1.52, 36.55], [0.52, 6.46, 35.2], [5.13, 6.45, 35.19], [2.83, 7.88, 35.02], [6.54, 8.09, 34.85], [5.04, 9.08, 34.51], [0.58, 9.09, 34.49]], "relaxed_positions_A": [[0.93, 5.16, 6.98], [0.92, 2.14, 7.0], [2.79, 0.96, 8.6], [2.79, 3.65, 9.59], [0.93, 0.96, 10.57], [0.93, 3.65, 11.56], [2.79, 2.45, 13.16], [2.79, 4.82, 13.19], [0.93, 1.01, 16.4], [0.93, 3.38, 16.43], [2.79, 2.18, 18.03], [2.79, 4.88, 19.01], [0.93, 2.18, 20.0], [0.93, 4.88, 20.97], [2.79, 3.68, 22.57], [2.79, 0.67, 22.6], [0.93, 2.24, 25.81], [0.93, 4.61, 25.85], [2.79, 3.42, 27.44], [2.79, 0.73, 28.43], [0.93, 3.42, 29.42], [0.93, 0.74, 30.4], [2.79, 4.93, 32.04], [2.79, 1.92, 32.03], [0.93, 10.54, 6.98], [0.92, 7.52, 7.0], [2.79, 6.34, 8.6], [2.79, 9.03, 9.59], [0.93, 6.33, 10.57], [0.93, 9.02, 11.56], [2.79, 7.83, 13.16], [2.79, 10.19, 13.19], [0.93, 6.39, 16.4], [0.93, 8.75, 16.43], [2.79, 7.56, 18.03], [2.79, 10.25, 19.01], [0.93, 7.56, 20.0], [0.93, 10.25, 20.97], [2.79, 9.06, 22.57], [2.79, 6.05, 22.6], [0.93, 7.62, 25.81], [0.93, 9.99, 25.85], [2.79, 8.79, 27.44], [2.79, 6.1, 28.43], [0.93, 8.79, 29.41], [0.93, 6.08, 30.38], [2.79, 10.31, 32.02], [2.79, 7.3, 31.97], [4.66, 5.16, 6.98], [4.65, 2.14, 7.0], [6.51, 0.96, 8.6], [6.52, 3.65, 9.59], [4.65, 0.96, 10.57], [4.65, 3.65, 11.56], [6.52, 2.45, 13.16], [6.52, 4.82, 13.19], [4.65, 1.01, 16.4], [4.65, 3.38, 16.43], [6.52, 2.18, 18.03], [6.52, 4.88, 19.01], [4.65, 2.18, 20.0], [4.65, 4.88, 20.97], [6.52, 3.68, 22.57], [6.52, 0.67, 22.6], [4.65, 2.24, 25.81], [4.65, 4.61, 25.85], [6.52, 3.42, 27.44], [6.52, 0.74, 28.42], [4.65, 3.42, 29.42], [4.66, 0.74, 30.4], [6.52, 4.88, 31.97], [6.52, 1.85, 32.11], [4.66, 10.54, 6.98], [4.65, 7.52, 7.0], [6.51, 6.34, 8.6], [6.52, 9.03, 9.59], [4.65, 6.33, 10.57], [4.65, 9.02, 11.56], [6.52, 7.83, 13.16], [6.52, 10.19, 13.19], [4.65, 6.39, 16.4], [4.65, 8.75, 16.43], [6.52, 7.56, 18.03], [6.52, 10.25, 19.01], [4.65, 7.56, 20.0], [4.65, 10.25, 20.97], [6.52, 9.06, 22.57], [6.52, 6.05, 22.6], [4.65, 7.62, 25.81], [4.65, 9.99, 25.85], [6.52, 8.79, 27.44], [6.52, 6.11, 28.43], [4.65, 8.79, 29.41], [4.65, 6.08, 30.38], [6.52, 10.26, 31.89], [6.52, 7.24, 32.04], [5.04, 8.88, 53.48], [0.59, 8.87, 53.51], [2.82, 7.93, 52.84], [6.54, 8.01, 52.94], [0.48, 6.37, 52.62], [5.16, 6.37, 52.62], [1.0, 10.72, 51.12], [4.63, 10.72, 51.13], [0.87, 5.45, 51.04], [4.77, 5.46, 51.04], [2.82, 9.23, 51.15], [6.54, 0.96, 50.92], [6.54, 4.6, 51.04], [2.82, 5.83, 51.34], [6.56, 8.62, 51.14], [2.82, 1.61, 51.16], [0.58, 6.68, 49.68], [1.41, 3.86, 49.98], [4.23, 3.86, 49.99], [5.06, 6.69, 49.69], [6.54, 2.62, 49.45], [2.82, 8.13, 49.21], [6.54, 8.16, 49.26], [2.82, 2.54, 49.59], [5.09, 9.32, 48.95], [4.24, 1.24, 48.92], [1.39, 1.24, 48.92], [0.55, 9.32, 48.94], [4.68, 5.36, 47.52], [0.96, 5.36, 47.53], [4.68, 10.73, 47.53], [0.96, 10.74, 47.53], [6.54, 4.02, 47.53], [2.82, 6.69, 47.53], [2.82, 10.02, 47.52], [6.54, 0.69, 47.53], [2.82, 3.4, 47.53], [6.54, 7.31, 47.53], [4.24, 1.32, 46.13], [5.13, 9.39, 46.13], [0.51, 9.39, 46.13], [1.4, 1.33, 46.13], [2.82, 8.05, 45.71], [6.54, 2.67, 45.71], [2.82, 2.67, 45.71], [6.54, 8.04, 45.71], [1.41, 4.01, 45.28], [0.51, 6.7, 45.28], [5.13, 6.7, 45.28], [4.23, 4.01, 45.28], [0.96, 10.73, 43.89], [4.68, 10.73, 43.89], [0.96, 5.36, 43.89], [4.68, 5.36, 43.89], [2.82, 9.4, 43.89], [6.54, 1.31, 43.89], [6.54, 4.65, 43.89], [2.82, 6.07, 43.89], [6.55, 8.77, 43.89], [2.82, 1.94, 43.89], [0.51, 6.7, 42.49], [1.41, 4.01, 42.49], [4.23, 4.01, 42.5], [5.13, 6.7, 42.49], [6.54, 2.67, 42.07], [2.82, 8.04, 42.07], [6.54, 8.05, 42.07], [2.82, 2.67, 42.07], [5.13, 9.39, 41.64], [4.23, 1.32, 41.65], [1.4, 1.33, 41.64], [0.51, 9.39, 41.64], [4.65, 5.22, 40.33], [1.0, 5.21, 40.32], [4.75, 0.08, 40.29], [1.08, 0.02, 40.29], [6.54, 3.95, 40.2], [2.82, 6.6, 40.32], [2.83, 9.97, 40.28], [6.56, 0.64, 40.28], [2.82, 3.27, 40.23], [6.54, 7.23, 40.26], [4.24, 1.23, 38.85], [5.1, 9.33, 38.88], [0.54, 9.32, 38.88], [1.39, 1.23, 38.84], [2.84, 8.08, 38.65], [6.56, 2.6, 38.25], [2.82, 2.49, 38.1], [6.55, 8.16, 38.59], [1.41, 3.82, 37.74], [0.6, 6.65, 38.13], [5.03, 6.65, 38.12], [4.23, 3.81, 37.73], [0.97, 10.59, 36.63], [4.66, 10.6, 36.63], [0.87, 5.46, 36.75], [4.77, 5.46, 36.75], [2.82, 9.16, 36.71], [6.54, 0.91, 36.83], [6.54, 4.62, 36.7], [2.82, 5.79, 36.44], [6.54, 8.54, 36.7], [2.82, 1.54, 36.56], [0.51, 6.45, 35.19], [5.13, 6.45, 35.19], [2.82, 7.87, 35.04], [6.54, 8.08, 34.87], [5.05, 9.05, 34.48], [0.58, 9.05, 34.47]], "largest_force_eV_per_A": 0.078}, "notes_on_the_results": {"warnings": ["Ca₂Nb₂O₇'s bare levels, and so the dipole, are those of its partly filled plane, and may be far from a real surface's. So may the line-up, where the crystals hardly bond."]}, "run_times": ["structure search with the learned potential PET-MAD and D3 (206 atoms): 517 s on 16 vCPUs (AMD EPYC).", "r²SCAN+rVV10 potentials and edges of a bulk crystal in our DFT code, 2 runs (8 to 22 atoms): 6 to 12 s each on 16 vCPUs (AMD EPYC).", "HSE06 band edges of a bulk crystal in our DFT code (8 atoms): 15 s on 16 vCPUs (AMD EPYC).", "HSE06 band edges of a bulk crystal in our DFT code (22 atoms): 11 s on 60 vCPUs (AMD EPYC).", "r²SCAN+rVV10 relaxation of a slab in our DFT code, 3 runs (96 to 206 atoms): 63 to 548 s each on 16 vCPUs (AMD EPYC, Intel Xeon).", "r²SCAN+rVV10 single point of a slab in our DFT code, 3 runs (96 to 206 atoms): 62 to 670 s each on 16 vCPUs (AMD EPYC, Intel Xeon)."]}